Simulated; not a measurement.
{"material": "amorphous Si₉₁Ti₉ oxynitride with 29% N", "family": "silicate, aluminate and oxynitride glasses", "design": {"Al": 0, "Mg": 0, "Sr": 0, "La": 0, "Y": 0, "Sc": 0, "Ta": 0, "Ti": 9, "nitrogen": 29}, "nominal_atomic_percent": {"Si": 33.13, "Ti": 3.28, "O": 45.15, "N": 18.44}, "method": "One small cell of this glass, which a learned potential quenched from the melt. r²SCAN in the DFT code relaxed the atoms without spin, in a cell whose volume the potential had set, and HSE06 was run on the result. A gap lies between a cell's highest filled and lowest empty levels at Γ, so tail and defect states count. The formation energy is from the elements' crystals and O₂ and N₂ molecules, with no correction. The quench is many orders of magnitude faster than any real melt's, and the glass has no hydrogen or pores, so a deposited film may be denser or lighter. This composition may crystallise, unmix or lose nitrogen when it is really melted.", "check_against_measurements": "None of these values has been checked against measurements.", "atoms_in_the_cell": {"N": 16, "O": 36, "Si": 27, "Ti": 3}, "shows_crystalline_order": false, "formation_energy_ev_per_atom": -2.236, "r2scan_gap_ev": 1.764, "hse06_gap_ev": 2.953, "relaxation": {"converged": true, "steps": 7, "energy_change_ev": -0.169, "largest_force_left_ev_per_angstrom": 0.041}, "structure_from_the_learned_potential": {"cubic_cell_side_angstrom": 10.282, "positions_angstrom": {"N": [[2.802, 8.184, 7.003], [4.971, 9.267, 4.963], [5.35, 3.997, 5.479], [2.933, 5.661, 1.613], [5.134, 5.972, 0.571], [4.117, 2.999, 7.871], [10.034, 8.944, 6.774], [5.698, 0.175, 2.62], [2.154, 10.266, 5.823], [7.066, 2.547, 1.7], [8.928, 6.323, 6.96], [2.363, 3.988, 6.441], [2.931, 0.545, 3.156], [6.642, 1.92, 9.177], [7.339, 6.83, 9.328], [8.446, 3.513, 7.056]], "O": [[4.428, 8.071, 2.113], [7.645, 8.577, 5.777], [4.208, 5.748, 7.253], [1.743, 1.298, 0.342], [9.77, 5.297, 9.416], [8.998, 2.814, 9.899], [4.57, 0.385, 7.942], [3.095, 2.848, 1.719], [10.19, 4.462, 5.263], [7.024, 1.9, 4.245], [9.614, 0.535, 8.787], [9.367, 8.182, 2.149], [0.438, 10.105, 3.504], [0.787, 3.994, 1.074], [7.711, 5.938, 1.647], [5.792, 6.762, 5.506], [6.395, 1.812, 6.771], [1.524, 9.842, 8.609], [7.578, 9.326, 8.32], [9.515, 7.163, 4.528], [2.817, 4.564, 9.409], [3.934, 0.177, 0.75], [0.02, 9.941, 0.778], [6.038, 8.956, 0.173], [9.666, 7.933, 9.101], [7.682, 5.136, 4.751], [3.2, 7.047, 9.376], [6.999, 4.352, 9.941], [0.976, 3.088, 8.748], [5.238, 8.075, 8.017], [4.559, 1.521, 4.948], [6.905, 7.899, 3.443], [1.914, 4.29, 3.631], [5.226, 5.646, 3.309], [1.061, 2.129, 4.68], [8.391, 0.327, 2.552]], "Si": [[2.923, 1.219, 1.516], [9.708, 9.752, 2.279], [1.615, 0.628, 4.32], [4.526, 0.266, 3.861], [8.807, 4.815, 6.047], [6.301, 8.203, 4.928], [4.454, 6.409, 2.097], [9.071, 7.746, 5.96], [0.739, 0.333, 9.801], [5.332, 1.805, 8.108], [1.442, 9.241, 7.027], [4.09, 4.246, 6.618], [5.917, 2.366, 5.298], [7.066, 1.271, 2.691], [8.927, 6.499, 8.692], [6.793, 5.797, 0.297], [9.202, 9.261, 8.271], [5.062, 9.435, 1.377], [0.027, 3.84, 9.91], [6.035, 5.369, 4.711], [1.32, 3.708, 5.05], [2.152, 4.182, 2.026], [3.519, 5.733, 10.269], [7.315, 2.862, 0.16], [2.453, 3.532, 8.18], [3.83, 7.203, 7.886], [6.509, 8.299, 9.038]], "Ti": [[8.201, 2.081, 8.005], [8.399, 6.972, 3.016], [3.916, 9.705, 6.505]]}}, "structure_relaxed_by_dft": {"cubic_cell_side_angstrom": 10.282, "positions_angstrom": {"N": [[2.818, 8.166, 7.0], [4.971, 9.312, 4.983], [5.363, 4.022, 5.457], [2.94, 5.646, 1.598], [5.14, 5.96, 0.555], [4.113, 2.99, 7.813], [10.027, 8.968, 6.812], [5.705, 0.174, 2.616], [2.144, 10.281, 5.877], [7.009, 2.542, 1.644], [8.915, 6.358, 6.973], [2.364, 4.025, 6.414], [2.902, 0.525, 3.169], [6.663, 1.951, 9.105], [7.366, 6.835, 9.366], [8.387, 3.57, 7.019]], "O": [[4.425, 8.061, 2.096], [7.616, 8.605, 5.814], [4.221, 5.726, 7.286], [1.741, 1.325, 0.326], [9.776, 5.281, 9.396], [8.995, 2.804, 9.858], [4.572, 0.39, 7.936], [3.072, 2.831, 1.771], [10.168, 4.463, 5.281], [7.057, 1.932, 4.211], [9.644, 0.448, 8.929], [9.299, 8.191, 2.17], [0.4, 10.084, 3.617], [0.784, 3.983, 1.04], [7.684, 5.917, 1.67], [5.774, 6.785, 5.515], [6.379, 1.801, 6.708], [1.58, 9.788, 8.646], [7.603, 9.3, 8.351], [9.488, 7.205, 4.549], [2.844, 4.494, 9.419], [3.911, 0.175, 0.763], [0.2, 9.845, 0.901], [6.02, 8.98, 0.168], [9.704, 7.899, 9.137], [7.674, 5.184, 4.721], [3.176, 6.998, 9.363], [7.017, 4.36, 9.895], [0.96, 3.103, 8.681], [5.251, 8.044, 8.038], [4.56, 1.575, 4.856], [6.91, 7.901, 3.473], [1.862, 4.309, 3.613], [5.225, 5.659, 3.304], [1.077, 2.139, 4.709], [8.427, 0.368, 2.506]], "Si": [[2.897, 1.214, 1.529], [9.732, 9.742, 2.338], [1.61, 0.63, 4.358], [4.519, 0.274, 3.838], [8.786, 4.889, 6.019], [6.288, 8.23, 4.949], [4.465, 6.4, 2.077], [9.049, 7.791, 5.97], [0.79, 0.248, 9.861], [5.336, 1.806, 8.065], [1.451, 9.217, 7.063], [4.101, 4.25, 6.596], [5.92, 2.384, 5.238], [7.082, 1.287, 2.657], [8.937, 6.494, 8.712], [6.802, 5.773, 0.304], [9.225, 9.23, 8.34], [5.05, 9.435, 1.378], [0.024, 3.822, 9.879], [6.027, 5.41, 4.705], [1.308, 3.728, 5.039], [2.138, 4.18, 2.012], [3.528, 5.691, 10.254], [7.32, 2.861, 0.115], [2.451, 3.535, 8.143], [3.841, 7.184, 7.901], [6.518, 8.285, 9.065]], "Ti": [[8.179, 2.107, 7.894], [8.38, 6.966, 3.025], [3.9, 9.709, 6.507]]}}, "run_times": ["a learned potential's quench at 7 K/ps in LAMMPS, 4 melts to a run, 4 runs (401 atoms): 4,986 to 5,701 s each on 4 vCPUs (AMD EPYC).", "a learned potential's quench of 6 small cells in LAMMPS (77 atoms): 268 s on 4 vCPUs (AMD EPYC).", "r²SCAN relaxation, 6 runs (77 to 82 atoms): 15 to 56 s each on 16 vCPUs (AMD EPYC, Intel Xeon).", "r²SCAN single point, 6 runs (77 to 82 atoms): 5 to 26 s each on 16 vCPUs (AMD EPYC, Intel Xeon).", "HSE06 single point, 6 runs (77 to 82 atoms): 13 to 27 s each on 16 vCPUs (AMD EPYC, Intel Xeon)."]}